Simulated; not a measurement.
{"formula": "Rb3LiSi4", "space_group": "Pnma", "property": "Bader charges", "method": {"name": "r²SCAN, with Bader's analysis of the density", "program": "our DFT code", "known_error": "In our tests on over 100 crystals, our DFT code's and VASP's mean charges of an element differed by 0.01 e in the median, and by about 0.3 e at most, in perchlorates, where our DFT code's match a calculation with all the electrons."}, "notes": ["Sites are numbered by element in the order of the structure's list, and are given only where an element's atoms differ by 0.05 e or more.", "A Bader charge is not an oxidation state: in a salt it's usually smaller, and in an alloy it also counts how the atoms share the space.", "Our own script averages the atoms' charges, and gives any maximum of the density on a bond between two like atoms of a non-metal or metalloid to those atoms.", "The remaining notes are on the crystal's structure and ground state.", "The gap in r²SCAN is typically 20 to 30% too narrow, by our tests."], "values": {"mean_charges_e": {"Rb": 0.75, "Li": 0.86, "Si": -0.78}, "charges_of_unlike_sites_e": {"Si1": -0.88, "Si2": -0.77, "Si3": -0.73}, "mean_basin_volumes_Å3": {"Rb": 31.5, "Li": 4.1, "Si": 37.6}}, "structure": {"cell": {"a": 7.875, "b": 9.907, "c": 12.775}, "sites": [["Rb", "4c", 0.1486, 0.25, 0.4006], ["Rb", "8d", 0.1508, 0.0543, 0.6941], ["Li", "4a", 0, 0, 0], ["Si", "4c", 0.0108, 0.25, 0.9205], ["Si", "4c", 0.1339, 0.25, 0.0954], ["Si", "8d", 0.2259, 0.6308, 0.4533]], "relaxed_in": "r²SCAN", "starting_structure": "a guess, made by putting other elements into another crystal's structure, and relaxing or resizing it with learned potentials"}, "ground_state": {"method": "r²SCAN", "program": "our DFT code", "energy_above_hull_meV_per_atom": 0, "magnetic_order": "none"}, "run_times": {"this_property": ["Our DFT code, r²SCAN single point with Bader charges (32 atoms, 54 k-points): 25 s on 16 vCPUs (Intel Xeon)."]}}